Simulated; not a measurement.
{"reaction": "RuO4 + Si(OH)3(Si(OH)3) → RuO2(OSi(OH)3)2", "site": "Si(OH)3(Si(OH)3) stands for an oxygen vacancy, which is an Si–Si bond. The surface is silica.", "what": "[3+2] addition. It breaks Si–Si, and makes Si–O and Si–O.", "about": "In area-selective deposition, unwanted growth often starts at a few sites or flaws of the surface that should stay bare. This is one first reaction at such a site, of a precursor, a fragment of one, an inhibitor, a co-reactant or a by-product. The second reactant is a small molecule that stands for one site of a surface, and its other groups only cap the bonds that would go on into the solid. It's free in the gas, so it lacks the solid's stiffness, crowding and neighbouring sites, and a cap that bends round and binds can set a value or a trend. Each molecule is taken as a monomer, though some dimerise, as many of Al's do. The entropies and rates are those of two free molecules, so they don't give a chance of sticking to a surface. The reaction was listed by rule, so the same pair may react faster in another way, and its molecules may never have been made. A complex may be held by a cap, and needn't be the lowest. Formulas show which atoms were joined at the start, and no multiple bonds.", "method": {"program": "PySCF 2.15.1, in Gaussian basis sets with density fitting. Elements beyond Kr have scalar-relativistic core potentials, and lighter ones no relativity.", "search": "The learned potential OrbMol-v2 searched each molecule's shapes, conformers and spins. It sought the path from random guesses with the bonds half made, and by drawing the free molecules together, and followed each saddle down on both sides. Isomers of one complex are taken to interconvert freely.", "structures": "The lowest few forms of each molecule and the lowest path's saddles were relaxed in ωB97X-D3(BJ), in def2-TZVP with def2-SVP on C and H. So were that path's intermediates, and the reactants' complex and the deepest one where the potential binds them by over 34 kJ/mol, in one whole spin. That functional also gave the harmonic vibrations (by finite differences), the dipoles, the Mayer bond orders and the Hirshfeld charges, whose free atoms are spherical, spin-restricted Hartree–Fock ones.", "energies": "Single points on those structures in def2-TZVPD, with no counterpoise correction. ωB97M-V is the main method, and each molecule has the spin that is lowest in it. Open shells are unrestricted, and so is a singlet saddle, pair's complex or molecule with a partly filled d shell, where ωB97X-D3(BJ) finds that lower. Those states were tested for stability only in that functional, from which the others start. The d⁰ molecules of Cr, Ru and Os were tested too, unless a doubt says otherwise, but are taken as open shells only where all four functionals prefer that by 8 kJ/mol or more, since exact exchange favours it. Other singlet molecules are restricted and untested. r²SCAN has no exact exchange, and usually puts barriers too low. Spin–orbit coupling is left out, but for the levels of free O, OH and halogen atoms, which are from separate first-order PBE0 runs in our DFT code.", "thermal_terms": "Ideal gases at 1 bar, of rigid rotors with unscaled harmonic vibrations, each in one conformer. The entropy of modes under about 100 cm⁻¹ is damped by Grimme's formula. All the methods share these terms."}, "known_errors": ["Against measurements on small molecules, ωB97M-V missed three of our five marks. Its reaction enthalpies are off by 7 kJ/mol on average (8%) in 27 cases with no transition metal, which passed, and by 20 (24%) in 14 with one, which missed. Its 16 rates of abstraction are off threefold on average, which passed. Its 12 other rates are off twentyfold, and their changes between like cases by 106%, which missed. The worst are its only two of transition metals: Ti(NMe2)4 with NH3 is ten million times too slow, for no known reason, and Fe(CO)4 with H2, which changes spin, 20,000 times too fast. Its 20 activation energies are off by 7 kJ/mol (42%), which missed. In that order CCSD(T), which lacks that Ti case, is off by 6%, 16%, elevenfold, eightfold and 21%. Four more cases have no calculated rate. Nearly all the rates are of silanes and germanes, and none is of Mo, W, Ru, Rh or Ir, nor of an exchange between centres, a silylation, an addition to an oxo or a transfer of O.", "In 47 random cases with a rate, most of them small, a separate search from other random starts gave one over ten times higher in 1 (2%), by 300,000 times, and over ten times lower in 2.", "DFT refines only the potential's lowest saddle for a stage, unless that fails. ", "No site's model was checked against a measurement on a surface. So a small difference between two sites may be chance."], "molecules": {"RuO4": {"spin": "singlet", "charges_e": ["Ru +1.07"], "dipole_D": 0.0, "symmetry_number": 12}, "Si(OH)3(Si(OH)3)": {"spin": "singlet", "reacting_bonds": ["Si–Si 2.32 Å, order 0.88"], "charges_e": ["Si +0.42"], "dipole_D": 0.12, "symmetry_number": 2}, "RuO2(OSi(OH)3)2": {"spin": "singlet", "other_spins_over_it_kJ_mol": {"triplet": {"ωB97M-V": 28.4, "PW6B95-D3(BJ)": 19.5, "PBE0-D3(BJ)": 14.6, "r²SCAN-D4": 7.8}}, "reacting_bonds": ["Si–O 1.66 Å, order 1.05", "Si–O 1.65 Å, order 0.99"], "charges_e": ["Ru +0.93", "Si +0.55", "Si +0.55"], "dipole_D": 1.35, "symmetry_number": 1}}, "the_parted_bond_in_the_product": "Si–Si 3.97 Å, order 0.00", "reaction_enthalpy_at_298_K_kJ_mol": {"ωB97M-V": -546.4, "PW6B95-D3(BJ)": -496.0, "PBE0-D3(BJ)": -470.3, "r²SCAN-D4": -410.3, "range": "136.1 kJ/mol, 28% of their mean size", "signs": "agree"}, "of_which_zero_point_kJ_mol": 9.1, "reaction_entropy_at_298_K_J_mol_K": -168.8, "ωB97M-V_reaction_free_energy_at_1_bar_kJ_mol": {"100 °C": -482.7, "200 °C": -464.9, "300 °C": -447.1, "400 °C": -429.4}, "paths": [{"whole_spin": "singlet", "tries": 600, "path": "The lowest found, which DFT didn't confirm whole, so it has no rate. A lower one may exist.", "stages": [{"no_saddle_in_DFT": "The potential has one between the reactants' complex and the product. DFT converged one from it, but its descents didn't reach those minima.", "electronic_energy_of_the_potentials_saddle_over_the_free_reactants_kJ_mol": {"ωB97M-V": 2.1, "PW6B95-D3(BJ)": -3.3, "PBE0-D3(BJ)": 3.5, "r²SCAN-D4": -6.4, "range": "9.9 kJ/mol, of values near zero", "signs": "differ"}}]}], "run_times": ["search over shapes, conformers and spins, with the learned potential OrbMol-v2, 3 runs (5 to 19 atoms): 20 to 182 s each on 4 vCPUs (AMD EPYC, Intel Xeon).", "ωB97X-D3(BJ) relaxations and vibrations, and single points in four functionals, in PySCF, 3 runs (5 to 14 atoms): 175 to 1,691 s each on 8 vCPUs (AMD EPYC).", "ωB97X-D3(BJ) relaxations and vibrations, and single points in four functionals, in PySCF (19 atoms): 7,229 s on 32 vCPUs (Intel Xeon).", "search for a reaction's path, with the learned potential OrbMol-v2, 2 runs (19 atoms): 1,568 to 2,406 s each on 16 vCPUs (AMD EPYC).", "ωB97X-D3(BJ) saddle search and vibrations, and single points in four functionals, in PySCF (19 atoms): 7,223 s on 32 vCPUs (Intel Xeon)."]}